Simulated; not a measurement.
{"series": "Diffusion of Cu along interfaces of Ir (fcc)", "what_changes": "the liner or cap", "about": "These values are gathered from the members' own records, and the series may have further members that aren't given here. A pair of members is compared in the methods that have both. The methods disagree on it if two put it in opposite orders, each by more than any stated margin, and it's otherwise too close to tell if one is within that margin. Signs are counted likewise. A percentage is null where the mean size is within the margin. Agreement between methods doesn't show that they're right.", "quantities": [{"quantity": "activation energy in the easiest direction, in eV", "methods_and_checks": ["r²SCAN forms and saddles in the DFT code, from a learned potential's search, with the other methods as single points on those structures, scaled to their own lattices. They're at 0 K, with one defect in a small periodic cell. Each activation energy counts from the lowest state in its own cell, so an interface that binds the mover can have a higher one than the crystal and still carry more. H, B, C, N and O were made to travel only as interstitials. Guests weren't tried inside the liner or cap. This sort missed its lab check, of activation energies along wires' interfaces. Differences between liners or caps were off by 0.39 eV, or 128% of their measured size. Real liners and caps are often amorphous, and ours are crystals."], "members": [{"member": "coincidence interface of Ir(111) with N-terminated TiN(111)", "r²SCAN": 1.69, "PBEsol": 1.75, "RPBE": 1.58}, {"member": "coincidence interface of Ir(111) with O-terminated α-quartz SiO2(0001)", "r²SCAN": 0.95, "PBEsol": 1.05, "RPBE": 1.36}, {"member": "coincidence interface of Ir(111) with Ta-terminated WC-type TaN(0001)", "r²SCAN": 3.26, "PBEsol": 3.45, "RPBE": 3.04}, {"member": "coincidence interface of Ir(111) with Ti-terminated TiN(111)", "note": "For Cu in place of Ir, with one Ir vacancy, at the interface: the host can rebuild around it into a structure that is 0.93 eV lower in r²SCAN, at the relaxations' settings. That was set aside, so its forms here are only metastable, and a route through rebuilt ones might have a lower top.", "r²SCAN": 3.78, "PBEsol": 4.06, "RPBE": 3.52}, {"member": "coincidence interface of Ir(111) with β-Si3N4(0001)", "r²SCAN": 3.48, "PBEsol": 3.49, "RPBE": 3.4}], "agreement": {"margin": 0.05, "all methods": {"on_each_member's_sign": {"agree": 5, "disagree": 0}, "on_each_pair's_order": {"agree": 9, "disagree": 0, "too_close_to_tell": 1}}, "PBEsol against r²SCAN": {"on_each_member's_sign": {"agree": 5, "disagree": 0}, "on_each_pair's_order": {"agree": 9, "disagree": 0, "too_close_to_tell": 1}, "mean_difference": 0.128, "mean_absolute_difference_as_percent_of_the_mean_size": 4.9, "mean_absolute_difference_in_changes_between_members_as_percent_of_their_mean_size": 9.0}, "RPBE against r²SCAN": {"on_each_member's_sign": {"agree": 5, "disagree": 0}, "on_each_pair's_order": {"agree": 10, "disagree": 0}, "mean_difference": -0.052, "mean_absolute_difference_as_percent_of_the_mean_size": 8.2, "mean_absolute_difference_in_changes_between_members_as_percent_of_their_mean_size": 19.9}}}, {"quantity": "segregation energy of the lowest state, in eV (negative where it's bound)", "methods_and_checks": ["r²SCAN forms and saddles in the DFT code, from a learned potential's search, with the other methods as single points on those structures, scaled to their own lattices. They're at 0 K, with one defect in a small periodic cell. Each activation energy counts from the lowest state in its own cell, so an interface that binds the mover can have a higher one than the crystal and still carry more. H, B, C, N and O were made to travel only as interstitials. Guests weren't tried inside the liner or cap. This sort missed its lab check, of activation energies along wires' interfaces. Differences between liners or caps were off by 0.39 eV, or 128% of their measured size. Real liners and caps are often amorphous, and ours are crystals."], "members": [{"member": "coincidence interface of Ir(111) with N-terminated TiN(111)", "r²SCAN": -0.92, "RPBE": -0.76}, {"member": "coincidence interface of Ir(111) with O-terminated α-quartz SiO2(0001)", "r²SCAN": -1.0, "PBEsol": -0.99, "RPBE": -1.09}, {"member": "coincidence interface of Ir(111) with Ta-terminated WC-type TaN(0001)", "r²SCAN": -0.28, "PBEsol": -0.26, "RPBE": -0.27}, {"member": "coincidence interface of Ir(111) with Ti-terminated TiN(111)", "note": "For Cu in place of Ir, with one Ir vacancy, at the interface: the host can rebuild around it into a structure that is 0.93 eV lower in r²SCAN, at the relaxations' settings. That was set aside, so its forms here are only metastable, and a route through rebuilt ones might have a lower top.", "r²SCAN": -0.28, "PBEsol": -0.25, "RPBE": -0.24}, {"member": "coincidence interface of Ir(111) with β-Si3N4(0001)", "r²SCAN": -0.79, "PBEsol": -0.82, "RPBE": -0.8}]}, {"quantity": "activation energy in the easiest direction less the perfect crystal's, in eV", "methods_and_checks": ["r²SCAN forms and saddles in the DFT code, from a learned potential's search, with the other methods as single points on those structures, scaled to their own lattices. They're at 0 K, with one defect in a small periodic cell. Each activation energy counts from the lowest state in its own cell, so an interface that binds the mover can have a higher one than the crystal and still carry more. H, B, C, N and O were made to travel only as interstitials. Guests weren't tried inside the liner or cap. This sort missed its lab check, of activation energies along wires' interfaces. Differences between liners or caps were off by 0.39 eV, or 128% of their measured size. Real liners and caps are often amorphous, and ours are crystals."], "members": [{"member": "coincidence interface of Ir(111) with N-terminated TiN(111)", "r²SCAN": -2.33, "PBEsol": -2.61, "RPBE": -2.23}, {"member": "coincidence interface of Ir(111) with O-terminated α-quartz SiO2(0001)", "r²SCAN": -3.07, "PBEsol": -3.31, "RPBE": -2.45}, {"member": "coincidence interface of Ir(111) with Ta-terminated WC-type TaN(0001)", "r²SCAN": -0.76, "PBEsol": -0.91, "RPBE": -0.77}, {"member": "coincidence interface of Ir(111) with Ti-terminated TiN(111)", "note": "For Cu in place of Ir, with one Ir vacancy, at the interface: the host can rebuild around it into a structure that is 0.93 eV lower in r²SCAN, at the relaxations' settings. That was set aside, so its forms here are only metastable, and a route through rebuilt ones might have a lower top.", "r²SCAN": -0.24, "PBEsol": -0.3, "RPBE": -0.29}, {"member": "coincidence interface of Ir(111) with β-Si3N4(0001)", "r²SCAN": -0.54, "PBEsol": -0.87, "RPBE": -0.41}], "agreement": {"margin": 0.05, "all methods": {"on_each_member's_sign": {"agree": 5, "disagree": 0}, "on_each_pair's_order": {"agree": 9, "disagree": 0, "too_close_to_tell": 1}}, "PBEsol against r²SCAN": {"on_each_member's_sign": {"agree": 5, "disagree": 0}, "on_each_pair's_order": {"agree": 9, "disagree": 0, "too_close_to_tell": 1}, "mean_difference": -0.212, "mean_absolute_difference_as_percent_of_the_mean_size": 15.3, "mean_absolute_difference_in_changes_between_members_as_percent_of_their_mean_size": 9.0}, "RPBE against r²SCAN": {"on_each_member's_sign": {"agree": 5, "disagree": 0}, "on_each_pair's_order": {"agree": 10, "disagree": 0}, "mean_difference": 0.158, "mean_absolute_difference_as_percent_of_the_mean_size": 13.1, "mean_absolute_difference_in_changes_between_members_as_percent_of_their_mean_size": 19.9}}}, {"quantity": "activation energy of that mover's dilute flux in the easiest direction less the perfect crystal's, in eV (with the segregation energy counted)", "methods_and_checks": ["r²SCAN forms and saddles in the DFT code, from a learned potential's search, with the other methods as single points on those structures, scaled to their own lattices. They're at 0 K, with one defect in a small periodic cell. Each activation energy counts from the lowest state in its own cell, so an interface that binds the mover can have a higher one than the crystal and still carry more. H, B, C, N and O were made to travel only as interstitials. Guests weren't tried inside the liner or cap. This sort missed its lab check, of activation energies along wires' interfaces. Differences between liners or caps were off by 0.39 eV, or 128% of their measured size. Real liners and caps are often amorphous, and ours are crystals."], "members": [{"member": "coincidence interface of Ir(111) with N-terminated TiN(111)", "r²SCAN": -3.25, "PBEsol": -3.79, "RPBE": -2.98}, {"member": "coincidence interface of Ir(111) with O-terminated α-quartz SiO2(0001)", "r²SCAN": -4.07, "PBEsol": -4.29, "RPBE": -3.54}, {"member": "coincidence interface of Ir(111) with Ta-terminated WC-type TaN(0001)", "r²SCAN": -1.05, "PBEsol": -1.16, "RPBE": -1.03}, {"member": "coincidence interface of Ir(111) with Ti-terminated TiN(111)", "note": "For Cu in place of Ir, with one Ir vacancy, at the interface: the host can rebuild around it into a structure that is 0.93 eV lower in r²SCAN, at the relaxations' settings. That was set aside, so its forms here are only metastable, and a route through rebuilt ones might have a lower top.", "r²SCAN": -0.52, "PBEsol": -0.55, "RPBE": -0.53}, {"member": "coincidence interface of Ir(111) with β-Si3N4(0001)", "r²SCAN": -1.32, "PBEsol": -1.7, "RPBE": -1.21}], "agreement": {"margin": 0.05, "all methods": {"on_each_member's_sign": {"agree": 5, "disagree": 0}, "on_each_pair's_order": {"agree": 10, "disagree": 0}}, "PBEsol against r²SCAN": {"on_each_member's_sign": {"agree": 5, "disagree": 0}, "on_each_pair's_order": {"agree": 10, "disagree": 0}, "mean_difference": -0.256, "mean_absolute_difference_as_percent_of_the_mean_size": 12.5, "mean_absolute_difference_in_changes_between_members_as_percent_of_their_mean_size": 13.9}, "RPBE against r²SCAN": {"on_each_member's_sign": {"agree": 5, "disagree": 0}, "on_each_pair's_order": {"agree": 10, "disagree": 0}, "mean_difference": 0.184, "mean_absolute_difference_as_percent_of_the_mean_size": 9.2, "mean_absolute_difference_in_changes_between_members_as_percent_of_their_mean_size": 14.3}}}]}